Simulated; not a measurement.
{"formula": "Li3Ag3P2S8", "space_group": "P1", "property": "Bader charges", "method": {"name": "r²SCAN, with Bader's analysis of the density", "program": "our DFT code", "known_error": "In our tests on over 100 crystals, our DFT code's and VASP's mean charges of an element differed by 0.01 e in the median, and by about 0.3 e at most, in perchlorates, where our DFT code's match a calculation with all the electrons."}, "notes": ["Sites are numbered by element in the order of the structure's list, and are given only where an element's atoms differ by 0.05 e or more.", "A Bader charge is not an oxidation state: in a salt it's usually smaller, and in an alloy it also counts how the atoms share the space.", "Our own script averages the atoms' charges, and gives any maximum of the density on a bond between two like atoms of a non-metal or metalloid to those atoms.", "The remaining notes are on the crystal's structure and ground state.", "r²SCAN puts Cu's and Ag's filled d levels too high, so such a compound's gap is typically 0.6 to 1.1 eV too narrow, and can close."], "structure": {"cell": {"a": 6.412, "b": 6.635, "c": 7.706, "alpha": 89.82, "beta": 89.88, "gamma": 89.76}, "sites": [["Li", "1a", 0, 0, 0], ["Li", "1a", 0.0028, 0.9939, 0.4897], ["Li", "1a", 0.5059, 0.6223, 0.5012], ["Ag", "1a", 0.5, 0.1545, 0.2443], ["Ag", "1a", 0.5162, 0.6159, 0.9873], ["Ag", "1a", 0.989, 0.4504, 0.7387], ["P", "1a", -0.0012, 0.4931, 0.247], ["P", "1a", 0.4929, 0.1185, 0.7418], ["S", "1a", 0.3178, 0.5007, 0.2548], ["S", "1a", 0.3797, 0.9804, 0.9618], ["S", "1a", 0.3827, 0.9696, 0.527], ["S", "1a", 0.3876, 0.4108, 0.735], ["S", "1a", 0.8131, 0.1043, 0.7438], ["S", "1a", 0.882, 0.6424, 0.4602], ["S", "1a", 0.8946, 0.2008, 0.246], ["S", "1a", 0.9026, 0.6414, 0.0253]], "relaxed_in": "r²SCAN", "starting_structure": "a guess, made by putting other elements into another crystal's structure, and relaxing or resizing it with learned potentials"}, "values": {"mean_charges_e": {"Li": 0.89, "Ag": 0.46, "P": 1.56, "S": -0.89}, "charges_of_unlike_sites_e": {"S1": -0.86, "S2": -0.83, "S3": -0.94, "S4": -0.84, "S5": -0.96, "S6": -0.93, "S7": -0.96, "S8": -0.81}, "mean_basin_volumes_Å3": {"Li": 3.7, "Ag": 22.1, "P": 10.5, "S": 28.7}}, "ground_state": {"method": "r²SCAN", "program": "our DFT code", "energy_above_hull_meV_per_atom": 1, "magnetic_order": "none"}, "run_times": {"this_property": ["Our DFT code, r²SCAN single point with Bader charges (16 atoms, 108 k-points): 10 s on 16 vCPUs (AMD EPYC)."]}}